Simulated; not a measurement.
{"formula": "Nb11Ru", "space_group": "Immm", "property": "plasma frequency and Fermi velocity", "method": {"name": "r²SCAN", "program": "The DFT code and BoltzTraP2 26.3.1", "known_error": "In our tests on 28 metals, its plasma frequencies missed the measured ones by 13% in the median and were mostly too high, most of all in the magnets Fe and FeSn, at 1.7 and 2.6 times the measured."}, "notes": ["BoltzTraP2 interpolated the bands from 3112 irreducible k-points. The sums over the Fermi surface are at 300 K, without spin–orbit coupling. The plasma frequency is Drude's, unscreened. All electrons are taken to have one mean free path λ, which isn't calculated. Correlations that make electrons heavier are left out."], "structure": {"cell": {"a": 4.67, "b": 6.567, "c": 13.733}, "sites": [["Nb", "2a", 0, 0, 0], ["Nb", "4h", 0, 0.2441, 0.5], ["Nb", "4i", 0, 0, 0.3333], ["Nb", "4j", 0.5, 0, 0.165], ["Nb", "8l", 0, 0.2535, 0.1636], ["Ru", "2d", 0.5, 0, 0.5]], "relaxed_in": "r²SCAN", "starting_structure": "a guess, made by putting other elements into another crystal's structure, and relaxing or resizing it with learned potentials"}, "values": {"plasma_frequency_eV": 6.29, "rms_fermi_velocity_1e5_m_per_s": 5.05, "resistivity_times_mean_free_path_1e-16_ohm_m2": 6.73, "lowest_plasma_frequency_eV": 5.58, "highest_plasma_frequency_eV": 7.22, "resistivity_times_mean_free_path_along_best_axis_1e-16_ohm_m2": 5.36, "resistivity_times_mean_free_path_along_worst_axis_1e-16_ohm_m2": 8.37}, "ground_state": {"method": "r²SCAN", "program": "dft", "energy_above_hull_meV_per_atom": 6, "magnetic_order": "none"}, "notes_on_the_results": {"notes": ["The plasma frequency is 7.22 eV along b, 5.95 along c and 5.58 along a, with a root mean square of 6.29. On their own k-mesh, these sums have 1.04 states per eV and atom at the Fermi level.", "The resistivity times λ is 5.36 × 10⁻¹⁶ Ω m² along b, 7.15 along c and 8.37 along a, with a harmonic mean of 6.73."]}, "run_times": {"this_property": ["r²SCAN single point with band energies, 12 runs (12 atoms, 192 k-points): from 9 s (bands at 66 k-points) to 35 s (bands at 1,037 k-points) on 16 vCPUs (AMD EPYC), summing to 4.7 min.", "BoltzTraP2, band interpolation and Boltzmann transport, 5 runs (12 atoms, 13 bands): from 7 s (66 irreducible k-points) to 74 s (3,112 irreducible k-points) on 4 vCPUs (AMD EPYC), summing to 1.9 min.", "Together these used 83 vCPU-minutes."]}}